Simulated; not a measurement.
{"formula": "LaPd2GaGe", "space_group": "P4/nmm", "property": "orbital make-up of the electronic states", "method": {"name": "r²SCAN, with Löwdin's projections of the states", "program": "our DFT code", "known_error": "In our tests on 61 crystals, our DFT code and VASP agreed within 0.05 eV on a centre and 1 point on a share nine times in ten, but another choice of orbitals often changes a share by 10 to 60% of itself, and typically moves a centre by 0.1 eV, or by 0.3 for an early metal's d and 0.7 for a metal's p."}, "notes": ["Our DFT code projects the states on free atoms' orbitals, made orthogonal by Löwdin's method, and our own script averages over energy, so counts and shares are approximate.", "A shell's centre is the mean energy of the middle 80% of its filled states, over all its element's atoms, and its marks are the means around their 10% and 90% points. Its count includes its share of the bonds, so a formally empty shell has one too.", "Energies are from the Fermi level, and states are counted down to −12 eV, or −17 for La 5d, Ga 4s, Ga 4p, Ge 4s and Ge 4p. A shell may have gaps between its marks, so its centre is a mean and needn't be a level. Weight in a distant band can pull a mark far out, and the centre too.", "Densities of states are of both spins, and are converged to about 5%, except beside narrow peaks and in dips. Those at the Fermi level are averaged over about 0.1 eV, so beside a steep edge they take in its tail.", "The rest of the states lies in shells that aren't named, such as most elements' outer s, or in no orbital, as between the atoms. Most metals' empty p shells aren't projected on, so their neighbours' counts and shares take in part of that weight.", "The d shell of La is wide enough to take in part of the neighbours' states, so its weight in the filled states and at the Fermi level can be too high.", "The f shell of La is empty in the free atom, so its count is mixed in from other states, and its weight in the filled states and at the Fermi level depends much on the projection."], "values": {"filled_shells": {"La 5d": {"electrons_per_atom": 2.0, "centre_eV": -2.36, "lower_mark_eV": -7.1, "upper_mark_eV": -0.2}, "La 4f": {"electrons_per_atom": 0.2, "centre_eV": -1.89, "lower_mark_eV": -4.9, "upper_mark_eV": -0.2}, "Pd 4d": {"electrons_per_atom": 9.2, "centre_eV": -3.48, "lower_mark_eV": -4.8, "upper_mark_eV": -2.0}, "Ga 4s": {"electrons_per_atom": 1.1, "centre_eV": -6.39, "lower_mark_eV": -8.4, "upper_mark_eV": -1.6}, "Ga 4p": {"electrons_per_atom": 2.1, "centre_eV": -2.68, "lower_mark_eV": -6.5, "upper_mark_eV": -0.3}, "Ge 4s": {"electrons_per_atom": 1.4, "centre_eV": -8.89, "lower_mark_eV": -9.7, "upper_mark_eV": -3.5}, "Ge 4p": {"electrons_per_atom": 2.8, "centre_eV": -3.02, "lower_mark_eV": -5.0, "upper_mark_eV": -0.4}}, "states_at_the_fermi_level_per_eV_per_atom": 0.67, "mean_states_per_eV_per_atom_in_ranges_from_the_fermi_level": {"−1.5 to 0 eV": 0.56, "−0.3 to 0 eV": 0.71, "0 to 0.3 eV": 0.58, "0 to 1.5 eV": 0.42}, "shares_at_the_fermi_level_percent": {"La 5d": 29, "Ge 4p": 21, "Pd 4d": 20, "Ga 4p": 18, "La 4f": 3, "Ge 4s": 2, "Ga 4s": 1, "the rest": 6}, "states_at_the_fermi_level_per_eV_per_atom_of_its_element": {"La 5d": 0.96, "La 4f": 0.096, "Pd 4d": 0.33, "Ga 4s": 0.033, "Ga 4p": 0.61, "Ge 4s": 0.063, "Ge 4p": 0.69}}, "structure": {"origin_choice": 2, "cell": {"a": 4.364, "c": 10.234}, "sites": [["La", "2c", 0.25, 0.25, 0.2484], ["Pd", "2a", 0.75, 0.25, 0], ["Pd", "2c", 0.25, 0.25, 0.6291], ["Ga", "2b", 0.75, 0.25, 0.5], ["Ge", "2c", 0.25, 0.25, 0.8716]], "relaxed_in": "r²SCAN", "starting_structure": "a guess, made by putting other elements into another crystal's structure, and relaxing or resizing it with learned potentials"}, "ground_state": {"method": "r²SCAN", "program": "our DFT code", "energy_above_hull_meV_per_atom": 0, "magnetic_order": "none"}, "notes_on_the_results": {"notes": ["Within 1.5 eV of the Fermi level the density of states, per eV and atom and averaged over about 0.1 eV, is highest (0.79) at −0.40 eV. It stays above half of that from −0.93 to +0.58 eV. Within 1.5 eV of the Fermi level it is lowest (0.33) at the upper end of that range."]}, "run_times": {"this_property": ["Our DFT code, r²SCAN single point with density of states (10 atoms, 256 k-points, 1,575-point k-mesh for the density of states): 17 s on 16 vCPUs (AMD EPYC)."]}}